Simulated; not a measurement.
{"title": "Ordered monolayers of R–C≡CH (R = octadecyl) on Si(110), with one H on each top Si atom", "method": "Plane-wave PAW DFT in VASP 6.6.1, at 0 K with no vibrations. rev-vdW-DF2 relaxed the structures, and r²SCAN+rVV10, optB88-vdW and BEEF-vdW are single points on those. The three vdW-DFs use VASP's recommended PAW datasets at 500 eV, and r²SCAN+rVV10 harder ones at 600 eV. The single points have real-space projectors, a dipole correction and on a metal a finer mesh of k-points than the relaxations. Smearing is Gaussian, of 0.15 eV on a metal and otherwise 0.03, and energies are extrapolated to none. At each density, rigid molecules with extended chains were packed from random starts, the learned potential PET-MAD-S with D3 relaxed and varied the best of those, and DFT relaxed the lowest few. The free molecule is the lowest of up to four conformers, with its chain extended.", "known_errors": "This kind of calculation missed our marks against measured monolayers, each of which was compared at its measured density, or else at the one with the lowest energy per molecule. For 33 layers the change of work function was off by 0.5 to 0.6 eV (69 to 87%, by the functional), mostly too negative, which is about as poor as guessing one value. Only 8 of those were measured from a clean face, and there rev-vdW-DF2 was off by 0.4 eV (56%). The tilts of 22 were off by 23° (109%), mostly too large. The thicknesses of 13 were off by 18%, and the densities of 18 by 19%, both mostly too small. The energies are unchecked. A second, harder search of 55 random layers found a packing over 0.1 eV lower for 3 of them, by up to 0.3 eV (16%). It moved their changes of work function, which depend strongly on the packing, by about 0.14 eV (12%) on average, and by up to 1.6 eV. Finer k-points moved 16 layers' energies by at most 0.02 eV (0.3% on average). The layer is a perfect crystal with at most three molecules in its cell, on a flat face. So small a cell can space the heads unevenly, which overstates a layer's crowding. A real layer has disordered chains, domains and pinholes, and may rebuild the face, as thiolates do on Cu, Ag and Au by binding adatoms. The search started from the stated form of the head, with acidic protons free to move, so another form may be lower. No barrier to forming the layer, or to its falling apart, was calculated. The energies leave out the entropy that a gas loses on binding, and any solvent, so they don't by themselves say which density forms. ", "face": {"name": "Si(110), with one H on each top Si atom", "made": "The slab was cut from the bulk crystal, with 5 atomic layers and an H-capped back. The lowest layer and its H are held. It keeps the lattice constants of r²SCAN+rVV10, and was relaxed again in each layer's own cell."}, "molecule": {"formula": "C₂₀H₃₈", "smiles": "C#CCCCCCCCCCCCCCCCCCC", "R": "octadecyl"}, "equation": "Si–H* + R–C≡CH → Si–CH=CHR*", "notation": "* marks what is on the face, and a negative energy is downhill from the clean face and the gas. A tilt is from the face's normal, and the thickness runs from the clean face's highest atom to each molecule's highest, both other than H, and is averaged over the cell's molecules. The change of work function is that of the vacuum level over the face, against that under the slab. It leaves out band bending.", "layers": [{"molecules_per_nm²": 4.79, "area_per_molecule_Å²": 20.9, "molecules_in_the_cell": 2, "k_points": "2×3", "energy_of_the_equation_per_molecule_eV": {"rev-vdW-DF2": -3.45, "r²SCAN+rVV10": -3.56, "optB88-vdW": -4.08, "BEEF-vdW": -2.82}, "energy_per_area_in_rev-vdW-DF2_eV_per_nm²": -16.5, "change_of_work_function_eV": {"rev-vdW-DF2": -0.97, "r²SCAN+rVV10": -1.0, "optB88-vdW": -0.96, "BEEF-vdW": -0.96}, "tilt_of_each_tail_degrees": [35, 35], "thickness_Å": 21.4, "gauche_bonds_within_the_cell's_tails": 0, "each_molecule's_bonds_to_the_face_Å": ["C–Si 1.89", "C–Si 1.88"], "packings_relaxed_with_the_potential": 80, "DFT's_other_packings_above_it_eV_per_molecule": [0.0, 0.05]}, {"molecules_per_nm²": 3.19, "area_per_molecule_Å²": 31.3, "molecules_in_the_cell": 2, "k_points": "2×3", "energy_of_the_equation_per_molecule_eV": {"rev-vdW-DF2": -3.51, "r²SCAN+rVV10": -3.59, "optB88-vdW": -4.11, "BEEF-vdW": -3.05}, "energy_per_area_in_rev-vdW-DF2_eV_per_nm²": -11.2, "change_of_work_function_eV": {"rev-vdW-DF2": -0.75, "r²SCAN+rVV10": -0.78, "optB88-vdW": -0.75, "BEEF-vdW": -0.74}, "tilt_of_each_tail_degrees": [56, 56], "thickness_Å": 15.5, "gauche_bonds_within_the_cell's_tails": 0, "each_molecule's_bonds_to_the_face_Å": ["C–Si 1.87", "C–Si 1.87"], "packings_relaxed_with_the_potential": 80, "DFT's_other_packings_above_it_eV_per_molecule": [0.05, 0.08]}], "between_the_densities": {"molecules_per_nm²_with_the_lowest_energy_per_molecule": {"rev-vdW-DF2": 3.19, "r²SCAN+rVV10": 3.19, "optB88-vdW": 3.19, "BEEF-vdW": 3.19}, "one_density_is_within_0.05_eV_of_the_lowest_in_every_method": true, "energy_of_each_added_molecule_eV": {"from 3.19 to 4.79 per nm²": {"rev-vdW-DF2": -3.3, "r²SCAN+rVV10": -3.5, "optB88-vdW": -4.0, "BEEF-vdW": -2.4}}, "note": "An added molecule's energy is a small difference between two layers, which magnifies their errors several times."}, "structure_of_one_layer": {"molecules_per_nm²": 4.79, "cell_Å": [[7.687, 0.0, 0.0], [0.0, 5.436, 0.0], [0.0, 0.0, 54.0]], "atoms_Å": ["Si 1.92 4.08 2.21 held", "H 1.92 3.20 1.00 held", "Si 0.00 0.00 2.21 held", "H 0.00 0.87 1.00 held", "Si -0.00 1.36 4.14", "Si 1.92 2.72 4.14", "Si 1.91 4.07 6.07", "Si 0.00 5.45 6.06", "Si 3.83 1.37 7.96", "Si 1.92 2.75 8.03", "Si 5.73 4.06 9.93", "Si 3.85 5.45 9.86", "H 3.92 0.85 11.11", "Si 5.77 4.08 2.21 held", "H 5.77 3.20 1.00 held", "Si 3.84 0.00 2.21 held", "H 3.84 0.87 1.00 held", "Si 3.85 1.36 4.14", "Si 5.77 2.73 4.15", "Si 5.77 4.08 6.10", "Si 3.84 5.43 6.06", "Si 0.02 1.35 8.00", "Si 5.77 2.69 8.02", "Si 1.95 4.09 9.99", "Si -0.02 5.36 9.88", "H -0.17 0.76 11.11", "C 5.74 3.25 11.64", "C 5.85 3.95 12.79", "C 5.95 3.33 14.15", "C 7.17 3.75 14.98", "C 7.30 2.90 16.25", "C 8.54 3.18 17.10", "C 8.64 2.25 18.31", "C 9.86 2.50 19.20", "C 9.95 1.55 20.40", "C 11.16 1.81 21.30", "C 11.24 0.86 22.50", "C 12.45 1.12 23.40", "C 12.53 0.17 24.60", "C 13.74 0.42 25.50", "C 13.82 -0.52 26.70", "C 15.02 -0.26 27.61", "C 15.09 -1.21 28.80", "C 16.29 -0.94 29.72", "C 16.36 -1.88 30.92", "C 17.56 -1.60 31.83", "H 5.69 2.15 11.72", "H 5.91 5.05 12.76", "H 5.03 3.57 14.73", "H 5.95 2.23 14.04", "H 7.09 4.82 15.25", "H 8.09 3.67 14.37", "H 6.39 3.02 16.87", "H 7.32 1.83 15.96", "H 9.45 3.09 16.48", "H 8.52 4.24 17.45", "H 7.72 2.34 18.93", "H 8.66 1.20 17.96", "H 9.85 3.55 19.56", "H 10.79 2.40 18.59", "H 9.98 0.50 20.04", "H 9.02 1.64 21.00", "H 11.13 2.85 21.66", "H 12.09 1.72 20.70", "H 10.31 0.94 23.09", "H 11.27 -0.19 22.13", "H 13.38 1.04 22.81", "H 12.41 2.16 23.77", "H 11.60 0.24 25.19", "H 12.57 -0.88 24.23", "H 14.67 0.35 24.91", "H 13.70 1.47 25.87", "H 12.88 -0.45 27.29", "H 13.86 -1.57 26.33", "H 14.97 0.79 27.97", "H 15.95 -0.33 27.02", "H 14.16 -1.14 29.39", "H 15.14 -2.25 28.44", "H 16.24 0.11 30.08", "H 17.23 -1.01 29.13", "H 15.43 -1.80 31.50", "H 16.41 -2.93 30.56", "H 17.60 -2.31 32.67", "H 17.51 -0.58 32.25", "H 18.51 -1.69 31.27", "C 2.24 3.03 11.52", "C 1.29 2.37 12.21", "C 1.52 1.36 13.29", "C 2.83 1.47 14.06", "C 2.91 0.48 15.23", "C 4.14 0.68 16.10", "C 4.19 -0.24 17.32", "C 5.40 0.04 18.21", "C 5.48 -0.89 19.43", "C 6.69 -0.61 20.32", "C 6.79 -1.55 21.52", "C 8.00 -1.28 22.41", "C 8.08 -2.23 23.61", "C 9.29 -1.97 24.51", "C 9.37 -2.92 25.70", "C 10.57 -2.66 26.61", "C 10.64 -3.62 27.80", "C 11.83 -3.36 28.72", "C 11.89 -4.34 29.90", "C 13.08 -4.08 30.83", "H 3.29 2.89 11.79", "H 0.25 2.54 11.95", "H 0.67 1.39 14.01", "H 1.45 0.34 12.84", "H 2.94 2.50 14.45", "H 3.69 1.30 13.38", "H 2.00 0.58 15.85", "H 2.89 -0.56 14.83", "H 5.05 0.55 15.50", "H 4.16 1.74 16.45", "H 3.26 -0.12 17.91", "H 4.21 -1.29 16.99", "H 5.37 1.09 18.56", "H 6.33 -0.05 17.62", "H 5.52 -1.94 19.08", "H 4.56 -0.80 20.02", "H 6.65 0.44 20.67", "H 7.62 -0.68 19.72", "H 5.86 -1.47 22.12", "H 6.82 -2.60 21.16", "H 8.92 -1.36 21.81", "H 7.96 -0.23 22.77", "H 7.15 -2.15 24.20", "H 8.12 -3.27 23.24", "H 10.22 -2.04 23.91", "H 9.25 -0.92 24.87", "H 8.44 -2.84 26.29", "H 9.41 -3.96 25.33", "H 10.53 -1.61 26.98", "H 11.50 -2.73 26.02", "H 9.70 -3.55 28.38", "H 10.68 -4.66 27.42", "H 11.79 -2.32 29.10", "H 12.77 -3.43 28.14", "H 10.95 -4.27 30.47", "H 11.94 -5.37 29.51", "H 13.11 -4.81 31.66", "H 13.03 -3.07 31.27", "H 14.04 -4.15 30.28"]}, "run_times": ["rev-vdW-DF2 relaxation of a molecule in VASP, with the learned potential PET-MAD-S choosing the steps (58 atoms): 592 s on 32 vCPUs (AMD EPYC).", "single points of a molecule in VASP, in rev-vdW-DF2, optB88-vdW, BEEF-vdW (58 atoms): 453 s on 32 vCPUs (Intel Xeon).", "single points of a molecule in VASP, in r²SCAN+rVV10 (58 atoms): 410 s on 32 vCPUs (AMD EPYC).", "search over packings with the learned potential PET-MAD-S and D3, 2 runs (144 to 158 atoms): 1,229 to 1,560 s each on 32 vCPUs (AMD EPYC).", "rev-vdW-DF2 relaxation in VASP, with the learned potential PET-MAD-S choosing the steps, 6 runs (144 to 158 atoms): 481 to 1,063 s each on 32 vCPUs (AMD EPYC, Intel Xeon).", "rev-vdW-DF2 relaxation in VASP, with the learned potential PET-MAD-S choosing the steps, 6 runs (28 to 42 atoms): 204 to 458 s each on 16 vCPUs (AMD EPYC, Intel Xeon).", "single points in VASP, in rev-vdW-DF2, optB88-vdW, BEEF-vdW, 2 runs (144 to 158 atoms): 344 to 668 s each on 32 vCPUs (AMD EPYC, Intel Xeon).", "single points in VASP, in r²SCAN+rVV10, 4 runs (28 to 158 atoms): 172 to 669 s each on 32 vCPUs (AMD EPYC, Intel Xeon).", "single points in VASP, in rev-vdW-DF2, with spin, 2 runs (144 to 158 atoms): 385 to 647 s each on 32 vCPUs (AMD EPYC).", "single points in VASP, in rev-vdW-DF2, optB88-vdW, BEEF-vdW, 2 runs (28 to 42 atoms): 317 to 500 s each on 16 vCPUs (AMD EPYC)."]}